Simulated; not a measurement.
{"reaction": "HfI4 + Si2H6 → Hf(SiH3)I3 + SiH3I", "what": "Silylation in the gas: I on Hf changes places with SiH3 on the Si of Si2H6.", "about": "One reaction of two uncharged molecules in the gas. The first is a precursor for atomic layer or chemical vapour deposition, a fragment of one or the product of its earlier exchanges, and the other a co-reactant, etchant, by-product or radical that it may meet. Such reactions run where doses overlap, and are only analogues of those on a surface. The reaction was listed by rule, so the same pair may react faster in another way, and its molecules may never have been made. Each is taken as a monomer, though some, such as BH3 and many of Al's, dimerise. Formulas show which atoms are joined, and no multiple bonds.", "method": {"program": "PySCF 2.15.1, in Gaussian basis sets with density fitting. Elements beyond Kr have scalar-relativistic core potentials, and lighter ones no relativity.", "search": "The learned potential OrbMol-v2 searched each molecule's shapes, conformers and spins. It sought the path from random guesses with the bonds half made, and by drawing the free molecules together, and followed each saddle down on both sides. Isomers of one complex are taken to interconvert freely.", "structures": "The lowest few forms of each molecule and the lowest path's saddles were relaxed in ωB97X-D3(BJ), in def2-TZVP with def2-SVP on C and H. So were that path's intermediates, and the reactants' complex and the deepest one where the potential binds them by over 34 kJ/mol, in one whole spin. That functional also gave the harmonic vibrations (by finite differences), the dipoles, the Mayer bond orders and the Hirshfeld charges, whose free atoms are spherical, spin-restricted Hartree–Fock ones.", "energies": "Single points on those structures in def2-TZVPD, with no counterpoise correction. ωB97M-V is the main method, and each molecule has the spin that is lowest in it. Open shells are unrestricted, and so is a singlet saddle, pair's complex or molecule with a partly filled d shell, where ωB97X-D3(BJ) finds that lower. Those states were tested for stability only in that functional, from which the others start. The d⁰ molecules of Cr, Ru and Os were tested too, unless a doubt says otherwise, but are taken as open shells only where all four functionals prefer that by 8 kJ/mol or more, since exact exchange favours it. Other singlet molecules are restricted and untested. r²SCAN has no exact exchange, and usually puts barriers too low. Spin–orbit coupling is left out, but for the levels of free O, OH and halogen atoms, which are from separate first-order PBE0 runs in our DFT code.", "CCSD(T)": "On restricted Hartree–Fock orbitals with a frozen core, in def2-TZVPP, plus MP2's change on going to def2-QZVPP. It isn't extrapolated to a complete basis. Transition metals' outer s and p shells, and the d shells of Ga to Br and In to I, are correlated in these valence bases with no counterpoise correction, which overbinds their saddles and complexes (by up to 26 kJ/mol, or 39%, in a few tests in MP2).", "thermal_terms": "Ideal gases at 1 bar, of rigid rotors with unscaled harmonic vibrations, each in one conformer. The entropy of modes under about 100 cm⁻¹ is damped by Grimme's formula. All the methods share these terms.", "rates": "Transition-state theory from the free reactants over each saddle, with Eckart's tunnelling. That is in series with their meeting, as hard spheres 5 Å across, and with the products' parting, by detailed balance with such a meeting (or for a single product, with its falling apart at kT/h). They're forward rates, in the limit of high pressure, with any complex in a steady state. An error of 10 kJ/mol changes one eightfold at 300 °C. The shared entropies' error can be tenfold too, and isn't in the spread."}, "known_errors": ["Against measurements on small molecules, ωB97M-V missed three of our five marks. Its reaction enthalpies are off by 7 kJ/mol on average (8%) in 27 cases with no transition metal, which passed, and by 20 (24%) in 14 with one, which missed. Its 16 rates of abstraction are off threefold on average, which passed. Its 12 other rates are off twentyfold, and their changes between like cases by 106%, which missed. The worst are its only two of transition metals: Ti(NMe2)4 with NH3 is ten million times too slow, for no known reason, and Fe(CO)4 with H2, which changes spin, 20,000 times too fast. Its 20 activation energies are off by 7 kJ/mol (42%), which missed. In that order CCSD(T), which lacks that Ti case, is off by 6%, 16%, elevenfold, eightfold and 21%. Four more cases have no calculated rate. Nearly all the rates are of silanes and germanes, and none is of Mo, W, Ru, Rh or Ir, nor of an exchange between centres, a silylation, an addition to an oxo or a transfer of O.", "In 47 random cases with a rate, most of them small, a separate search from other random starts gave one over ten times higher in 1 (2%), by 300,000 times, and over ten times lower in 2.", "DFT refines only the potential's lowest saddle for a stage, unless that fails. "], "molecules": {"HfI4": {"spin": "singlet", "reacting_bonds": ["Hf–I 2.64 Å, order 1.26"], "charges_e": ["Hf +0.39"], "dipole_D": 0.0, "symmetry_number": 12}, "Si2H6": {"spin": "singlet", "reacting_bonds": ["Si–Si 2.33 Å, order 0.95"], "charges_e": ["Si +0.20"], "dipole_D": 0.0, "symmetry_number": 6}, "Hf(SiH3)I3": {"spin": "singlet", "reacting_bonds": ["Hf–Si 2.68 Å, order 1.00"], "charges_e": ["Hf +0.40"], "dipole_D": 1.05, "symmetry_number": 3}, "SiH3I": {"spin": "singlet", "reacting_bonds": ["Si–I 2.42 Å, order 1.14"], "charges_e": ["Si +0.28"], "dipole_D": 1.18, "symmetry_number": 3}}, "reaction_enthalpy_at_298_K_kJ_mol": {"ωB97M-V": 107.4, "PW6B95-D3(BJ)": 113.3, "PBE0-D3(BJ)": 111.7, "r²SCAN-D4": 114.9, "CCSD(T)": 114.8, "range": "7.5 kJ/mol, 7% of their mean size", "signs": "agree"}, "of_which_zero_point_kJ_mol": -0.5, "reaction_entropy_at_298_K_J_mol_K": 25.6, "ωB97M-V_reaction_free_energy_at_1_bar_kJ_mol": {"100 °C": 97.9, "200 °C": 95.4, "300 °C": 92.8, "400 °C": 90.3}, "paths": [{"whole_spin": "singlet", "tries": 240, "path": "The lowest found. A lower one may exist.", "stages": [{"saddle_between": "the reactants' complex and the products' complex, by descents in DFT", "imaginary_mode_cm-1": "136i", "enthalpy_over_the_free_reactants_at_298_K_kJ_mol": {"ωB97M-V": 135.7, "PW6B95-D3(BJ)": 108.6, "PBE0-D3(BJ)": 115.9, "r²SCAN-D4": 140.3, "CCSD(T)": 135.3, "range": "31.7 kJ/mol, 25% of their mean size", "signs": "agree"}, "of_which_zero_point_kJ_mol": 6.0, "entropy_at_298_K_J_mol_K": -168.4, "parting": ["Hf–I 2.89 Å, order 0.56", "Si–Si 2.66 Å, order 0.45"], "forming": ["Hf–Si 2.72 Å, order 0.61", "Si–I 2.53 Å, order 0.87"], "other_bonds_between_the_two": ["Hf–Si 2.82 Å, order 0.36", "Hf–H 2.16 Å, order 0.21", "Hf–H 2.57 Å, order 0.13"], "charge_on_the_first_reactants_atoms_e": 0.01, "structure_Å": "Hf 0.00 0.00 0.00; I -0.40 0.10 2.64; I -2.46 1.37 -0.63; I 1.47 2.22 -0.34; I 1.76 -1.94 -0.52; Si -1.26 0.19 -2.52; H -1.81 -0.90 -3.36; H 0.21 0.27 -2.13; H -1.31 1.39 -3.41; Si -1.65 -1.93 -0.97; H -1.43 -2.06 0.52; H -1.16 -3.15 -1.66; H -3.11 -1.81 -1.17"}]}], "rates": {"°C": [100, 200, 300, 400], "log10_rate_constant_cm3_per_molecule_and_s": {"ωB97M-V": [-34.2, -30.0, -27.3, -25.3], "PW6B95-D3(BJ)": [-30.4, -27.0, -24.8, -23.2], "PBE0-D3(BJ)": [-31.4, -27.8, -25.5, -23.8], "r²SCAN-D4": [-34.9, -30.5, -27.7, -25.7], "CCSD(T)": [-34.2, -30.0, -27.2, -25.3], "range": [4.5, 3.5, 2.9, 2.5]}, "ωB97M-V_log10_chance_per_collision": [-24.7, -20.5, -17.8, -15.9], "ωB97M-V_limited_at_300_°C_by": "a saddle", "ωB97M-V_tunnelling_factor_at_the_highest_saddle": [1.0, 1.0, 1.0, 1.0]}, "run_times": ["search over shapes, conformers and spins, with the learned potential OrbMol-v2, 4 runs (5 to 8 atoms): 14 to 16 s each on 4 vCPUs (AMD EPYC, Intel Xeon).", "ωB97X-D3(BJ) relaxations and vibrations, and single points in four functionals, in PySCF, 2 runs (5 to 8 atoms): 300 to 308 s each on 8 vCPUs (AMD EPYC).", "ωB97X-D3(BJ) relaxations and vibrations, and single points in four functionals, in PySCF, 2 runs (5 to 8 atoms): 50 to 60 s each on 4 vCPUs (AMD EPYC).", "search for a reaction's path, with the learned potential OrbMol-v2, 2 runs (13 atoms): 385 to 492 s each on 16 vCPUs (AMD EPYC).", "ωB97X-D3(BJ) saddle search and vibrations, and single points in four functionals, in PySCF (13 atoms): 3,838 s on 16 vCPUs (AMD EPYC).", "CCSD(T) in a triple-zeta basis, and MP2 in that and a quadruple-zeta one, in PySCF (13 atoms): 11,592 s on 32 vCPUs (AMD EPYC).", "CCSD(T) in a triple-zeta basis, and MP2 in that and a quadruple-zeta one, in PySCF, 2 runs (5 to 8 atoms): 1,367 to 2,189 s each on 16 vCPUs (AMD EPYC).", "CCSD(T) in a triple-zeta basis, and MP2 in that and a quadruple-zeta one, in PySCF, 2 runs (5 to 8 atoms): 39 to 59 s each on 4 vCPUs (AMD EPYC)."]}